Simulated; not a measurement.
{"property": "segregation of a dopant, solute or vacancy to a planar fault", "host": "NiAl", "host_structure": "B2", "fault": "antiphase boundary on (1 1 2), with a shift of 1/2[1 1 -1]", "guest": "Al on a site of Ni", "series": ["Guests on sites of Ni at the antiphase boundary on (1 1 2), with a shift of 1/2[1 1 -1] in B2 NiAl"], "definition": "A segregation energy is that of the cell with the guest at a site, less that with it at the reference, 12.3 Å from the fault's middle. A negative one means that the fault binds the guest.", "method": "r²SCAN, with plane waves and PAW, in a fixed periodic cell of 168 sites, in which the faults lie 25 Å apart and the guest 8.1 Å from its images. The learned potential PET-MAD, which knows no charge, relaxed 15 starts, with the guest or its neighbours pushed off each site. r²SCAN relaxed every atom, from each ideal site, keeping each start's symmetry. The plane waves faded out smoothly about a cutoff of 480 eV, with Gaussian smearing of 0.2 eV, and energies are taken to zero width. It was relaxed on 3×3×1 k-points, and its energy is on 9×7×2. The DFT code's search for lower electronic states ran on each final structure, on the coarser mesh, and included magnetic ones. PBEsol and RPBE repeated the main sites as single points on r²SCAN's structures, at 360 and 360 eV. The structures were scaled by 0.999 for PBEsol and 1.018 for RPBE, which brings the pure host to that functional's own volume. There is no spin–orbit coupling, and no vibration or temperature. Neighbours are listed out to 3.03 Å, or to 1.22 times the nearest one's distance if that is more.", "known_errors": "These segregation energies haven't been checked against measurements. Wider or longer cells, or denser k-meshes, moved the energies of ten substitutional solutes in nonmagnetic elemental metals by 0.005 eV (5%) on average, and at most by 0.02. Larger cells weren't tried in compounds. A search with three times the starts and no symmetry changed one of 13 cases drawn at random, none of them an interstitial, by over 0.01 eV. That was Ni in TiN, by 0.06, which can leave its site in several directions. A metal's expansion is an estimate, corrected by the finer mesh's stress and a guessed stiffness, and can differ by 0.05 Å from its relaxed structure's.", "segregation_energy_on_the_site_nearest_the_fault's_middle_eV": {"r2SCAN": -1.069, "PBEsol": -1.055, "RPBE": -0.965}, "agreement": "The methods agree on the sign. They span 0.104, or 10% of their mean size.", "sites": [{"height_ang": -0.52, "segregation_energy_eV": {"r2SCAN": -1.069, "PBEsol": -1.055, "RPBE": -0.965}, "r2SCAN": {"without_the_guest": {"neighbours_ang": "2 Al at 2.458, 1 Al at 2.471, 1 Al at 2.496, 1 Ni at 2.552, 1 Al at 2.602, 2 Ni at 2.605, 2 Al at 2.738, 1 Ni at 2.805, 1 Al at 2.982", "bader_charge_e": -1.52}, "neighbours_ang": "1 Ni at 2.398, 2 Ni at 2.452, 1 Al at 2.548, 2 Al at 2.669, 1 Al at 2.679, 1 Al at 2.755, 1 Al at 2.846, 2 Al at 2.877, 1 Ni at 2.880, 2 Ni at 2.942", "move_off_the_site_ang": 0.2, "segregation_on_the_coarser_mesh_eV": -1.075}}, {"height_ang": -1.81, "segregation_energy_eV": {"r2SCAN": -0.33, "PBEsol": -0.34, "RPBE": -0.328}, "r2SCAN": {"without_the_guest": {"neighbours_ang": "3 Al at 2.423, 1 Al at 2.448, 2 Al at 2.476, 1 Al at 2.513, 1 Ni at 2.552, 2 Ni at 2.800, 1 Ni at 2.851", "bader_charge_e": -1.92}, "neighbours_ang": "1 Ni at 2.380, 1 Al at 2.553, 2 Al at 2.561, 2 Al at 2.625, 1 Al at 2.671, 1 Al at 2.679, 2 Ni at 2.821, 2 Ni at 2.833, 1 Ni at 2.951", "move_off_the_site_ang": 0.22, "segregation_on_the_coarser_mesh_eV": -0.35}}, {"height_ang": -2.9, "segregation_energy_eV": {"r2SCAN": -0.155}, "r2SCAN": {"without_the_guest": {"neighbours_ang": "1 Al at 2.462, 1 Al at 2.468, 2 Al at 2.483, 3 Al at 2.491, 1 Al at 2.513, 2 Ni at 2.800, 1 Ni at 2.805, 1 Ni at 2.880, 2 Ni at 2.900", "bader_charge_e": -1.84}, "neighbours_ang": "2 Al at 2.571, 1 Ni at 2.570, 1 Al at 2.582, 2 Al at 2.619, 2 Ni at 2.639, 2 Al at 2.642, 1 Al at 2.688, 2 Ni at 2.927, 1 Ni at 2.951", "move_off_the_site_ang": 0.12, "segregation_on_the_coarser_mesh_eV": -0.156}}, {"height_ang": -11.11, "segregation_energy_eV": {"r2SCAN": -0.01}, "r2SCAN": {"without_the_guest": {"neighbours_ang": "6 Al at 2.479, 2 Al at 2.482, 5 Ni at 2.864, 1 Ni at 2.869", "bader_charge_e": -1.94}, "neighbours_ang": "2 Al at 2.580, 6 Al at 2.600, 4 Ni at 2.796, 1 Ni at 2.808, 1 Ni at 2.814", "move_off_the_site_ang": 0.0, "bader_charge_e": 0.0, "segregation_on_the_coarser_mesh_eV": -0.016}}, {"height_ang": -12.29, "role": "the reference", "stands_at_eV": 0.0, "r2SCAN": {"without_the_guest": {"neighbours_ang": "8 Al at 2.480, 6 Ni at 2.864", "bader_charge_e": -1.94}, "neighbours_ang": "2 Al at 2.579, 6 Al at 2.599, 4 Ni at 2.796, 2 Ni at 2.808", "move_off_the_site_ang": 0.0, "bader_charge_e": 0.0}}], "relaxation_volume_at_the_reference_from_the_cell's_pressure_r2SCAN_ang3": 6.4, "clean_fault_r2SCAN": {"energy_mJ_per_m2": 826, "expansion_along_the_normal_ang": 0.14, "volume_for_each_site_ang3": 11.81}, "perfect_crystal_r2SCAN": {"space_group": "Pm-3m (221)", "unstrained_cell_to_which_the_indices_refer": {"a_ang": 2.864, "b_ang": 2.864, "c_ang": 2.864, "alpha": 90.0, "beta": 90.0, "gamma": 90.0}, "bulk_modulus_at_fixed_shape_and_sites_GPa": 176}, "structures_r2SCAN": {"about": "The atoms are those nearest the guest, in Å from it, with z along the fault's normal.", "cell_ang": [[8.1, 0.0, 0.0], [0.0, 9.921, 0.0], [-2.025, -2.5, 24.695]], "at_a_height_of_-0.52_ang": ["Al 0.000 0.000 0.000", "Ni 0.001 -0.872 2.233", "Ni 2.005 0.948 1.042", "Ni -2.004 0.950 1.045", "Al 0.001 2.535 -0.257", "Al 2.115 -0.787 -1.426", "Al -2.112 -0.789 -1.427", "Al 0.001 -2.671 -0.208", "Al 0.002 0.863 -2.617", "Al 0.001 1.629 2.333", "Al -2.111 -1.555 1.182", "Al 2.113 -1.556 1.182", "Ni 0.001 -1.589 -2.401", "Ni -1.974 1.668 -1.402", "Ni 1.976 1.671 -1.402", "Al 2.008 0.018 3.454", "Al -2.007 0.018 3.454", "Ni 4.052 -0.233 -0.075", "Ni 2.007 -3.259 -1.411", "Ni -2.005 -3.261 -1.411", "Al 0.001 -3.380 2.318", "Al 2.071 3.444 1.174", "Al -2.069 3.445 1.175", "Ni 0.001 3.337 -2.535", "Ni -2.021 0.015 -3.726", "Ni 2.024 0.016 -3.726"], "at_the_reference": ["Al 0.000 0.000 0.000", "Al 0.000 -2.579 -0.002", "Al 0.000 2.579 0.002", "Al -2.115 -0.875 -1.229", "Al -2.114 0.875 1.229", "Al 2.114 -0.875 -1.229", "Al 2.115 0.875 1.229", "Al 0.000 0.858 -2.456", "Al 0.000 -0.858 2.456", "Ni -1.984 1.600 -1.150", "Ni 1.984 -1.600 1.150", "Ni -1.985 -1.601 1.150", "Ni 1.985 1.601 -1.150", "Ni 0.000 -1.617 -2.296", "Ni 0.000 1.617 2.296", "Ni 4.050 0.000 0.000", "Ni 0.000 3.311 -2.352", "Ni 0.000 -3.311 2.352", "Ni -2.032 -0.015 -3.535", "Ni -2.033 -3.329 -1.184", "Ni -2.034 3.329 1.185", "Ni 2.034 -3.329 -1.185", "Ni 2.033 3.329 1.184", "Ni 2.032 0.015 3.535", "Ni -2.033 0.015 3.535", "Ni 2.033 -0.015 -3.535"]}, "run_times": ["r²SCAN relaxation of the perfect crystal, in the DFT code (2 atoms): 16 s on 8 vCPUs (AMD EPYC).", "a search of a boundary's structures on the learned potential PET-MAD (42 atoms): 54 s on 16 vCPUs (AMD EPYC).", "r²SCAN relaxation of a fault, with single points of it and of the perfect crystal, in the DFT code (42 atoms): 952 s on 16 vCPUs (AMD EPYC).", "a search of a guest's sites and forms on the learned potential PET-MAD (168 atoms): 44 s on 16 vCPUs (Intel Xeon).", "r²SCAN runs of the wide cell without a guest, in the DFT code, 2 runs (168 atoms): 627 to 805 s each on 16 vCPUs (Intel Xeon 6975P-C).", "r²SCAN relaxation and single point of a guest at one site, in the DFT code, 5 runs (168 atoms): 1,194 to 2,389 s each on 32 vCPUs (AMD EPYC 9755).", "PBEsol search for the perfect crystal's volume, in the DFT code (2 atoms): 5 s on 8 vCPUs (AMD EPYC).", "PBEsol single points on r²SCAN's structures, in the DFT code, 3 runs (168 atoms): 538 to 1,461 s each on 16 vCPUs (Intel Xeon, Intel Xeon 6975P-C).", "RPBE search for the perfect crystal's volume, in the DFT code (2 atoms): 7 s on 8 vCPUs (AMD EPYC).", "RPBE single points on r²SCAN's structures, in the DFT code (168 atoms): 680 s on 16 vCPUs (AMD EPYC 9755).", "RPBE single points on r²SCAN's structures, in the DFT code, 2 runs (168 atoms): 26 s each on one H100."]}